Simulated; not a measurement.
{"formula": "Ca4SiBr4", "space_group": "C2/m", "property": "Bader charges", "method": {"name": "r²SCAN+rVV10, with Bader's analysis of the density", "program": "our DFT code", "known_error": "In our tests on over 100 crystals, our DFT code's and VASP's mean charges of an element differed by 0.01 e in the median, and by about 0.3 e at most, in perchlorates, where our DFT code's match a calculation with all the electrons."}, "notes": ["A Bader charge is not an oxidation state: in a salt it's usually smaller, and in an alloy it also counts how the atoms share the space.", "Our own script averages the atoms' charges, and gives any maximum of the density on a bond between two like atoms of a non-metal or metalloid to those atoms."], "caution": "The crystal's structure or ground state is in some doubt; see the notes after the results.", "values": {"mean_charges_e": {"Ca": 1.45, "Si": -2.4, "Br": -0.85}, "mean_basin_volumes_Å3": {"Ca": 14.8, "Si": 44.6, "Br": 41.0}}, "structure": {"cell": {"a": 14.185, "b": 4.28, "c": 10.211, "beta": 119.26}, "sites": [["Ca", "4i", 0.1864, 0, 0.2833], ["Ca", "4i", 0.4153, 0, 0.0988], ["Si", "2a", 0, 0, 0], ["Br", "4i", 0.1972, 0, 0.7969], ["Br", "4i", 0.3856, 0, 0.5834]], "relaxed_in": "r²SCAN+rVV10", "starting_structure": "a guess, made by putting other elements into another crystal's structure, and relaxing or resizing it with learned potentials"}, "ground_state": {"method": "r²SCAN+rVV10", "program": "our DFT code", "energy_above_hull_meV_per_atom": 0, "magnetic_order": "none"}, "notes_on_the_results": {"notes": ["The remaining notes are on the crystal's structure and ground state.", "At its size, the gap in r²SCAN+rVV10 is typically 20 to 40% too narrow, by our tests, and can be under half the real one."]}, "run_times": {"this_property": ["Our DFT code, r²SCAN+rVV10 single point with Bader charges (9 atoms, 144 k-points): 22 s on 4 vCPUs (Intel Xeon)."]}}